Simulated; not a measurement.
{"material": "C2/m TaTe₂(20-1) on Pmn2₁ Cu₂ZnSiS₄(010)", "family": "metals on semiconductors and insulators", "design": {"substrate": "Cu2ZnSiS4", "film": "TaTe2", "fit": 1}, "method": "One abrupt interface between two stoichiometric slabs in vacuum, at 0 K, with the film strained to the substrate. Indices are on the axes of each space group's standard setting. Each crystal was relaxed beforehand in r²SCAN+rVV10 in VASP. The learned potential PET-MAD ranked its faces and endings, and with D3 chose the arrangement, and but for magnetic metals and some other magnets set the film's thinning and inner displacements and each slab's far face, which DFT holds as they are. r²SCAN+rVV10 in our DFT code (PAW, 480 eV, dipole correction) relaxed up to 6 Å on each side of the interface, and the same atoms of each slab alone, for up to three pairs of endings. The values are those of the pair with the highest work of separation less the cost of its two cuts, which is the potential's less what the bare slabs gain in DFT. Band edges are those of the unstrained bulk crystals in HSE06, plus any spin–orbit shift from r²SCAN in VASP, lined up by the atoms' potentials in each slab's middle, and followed to the interface along any field there.", "check_against_measurements": {"summary": "The barriers were compared with published measurements on 249 pairs, whatever face was measured and with a pair's two barriers related by its measured gap, and were 0.45 eV off for electrons and 0.53 for holes (root mean square), with the largest misses on wide gaps. Their differences between two substrates under one metal beat predicting none, though for electrons only narrowly without the gaps of over 5 eV, but those between two metals on one substrate didn't: they were 0.44 eV off against 0.38, though 70% of those measured at 0.2 eV or more had the right sign. The works were compared with those of 62 pairs, mostly from liquid drops on ceramics or glass and then raised by 28% (the median by which the solid metals' calculated surface energies exceed their liquids' measured surface tensions), and were 0.76 J/m² too high on average, most of all on nitrides, SiC and diamond, and their differences were worse than predicting none (1.04 against 0.54 J/m²). The dipole is unchecked. Where two metals' barriers were calculated to differ by 0.65 eV or more, the measured difference was typically a third of that, so a ranking of metals is the calculation's, and may not hold in real contacts. The 25 electron barriers that were calculated at 0.6 eV or less, with 1.5 eV or more for holes, were 0.5 eV too low on average. About a fifth of the library was added after this comparison: most of its magnets, ordered alloys and semimetals, every crystal of over 24 atoms, and those with Pr, Nd or a noble gas. Eleven electron barriers with those metals, seven of them Cr's, were then 0.77 eV off, or 0.43 without Cr on BN, which was 2.2 eV too low. Three more were stopped unfinished.", "properties": {"electron barrier": {"bar": "missed, with an error in a change of substrate of 0.63 eV, against a bar of 0.40 and 1.31 for predicting no change", "least_change_taken_as_resolved": "0.65 eV"}, "hole barrier": {"bar": "missed, with an error in a change of substrate of 0.80 eV, against a bar of 0.40 and 1.71 for predicting no change", "least_change_taken_as_resolved": "0.8 eV"}}, "failed": {"a barrier's change between two metals on one substrate": "an error of 0.44 eV, against a bar of 0.40 and 0.38 for predicting no change", "work of separation": "an error in a change of 1.04 J/m², against a bar of 0.45 and 0.54 for predicting no change"}}, "known_limit": "Against measurements of liquid metals on crystals with a gap, this method's works of separation did worse than predicting no change. They are those of ideal, clean faces, and can be many times the measured ones, above all on diamond, SiC and nitrides.", "warnings": ["Nothing tests how far the two crystals would react in time, or whether this interface could be grown. Other faces, endings or oxygen contents can give very different values."], "caution": "Some of these results are doubtful; see the notes after them.", "substrate": {"formula": "Cu2ZnSiS4", "space_group": "Pmn2_1", "lattice_lengths_A": [7.283, 6.384, 6.099], "face": "(010)", "cells_in_the_ending": 1, "outer_planes_before_relaxing": "Cu₂S₂, ZnSiS₂ at 1.1 Å", "on_the_relaxed_bare_face": "each element's outermost atom lies at a depth of 0.0 Å for S, 0.7 Å for Cu, 1.1 Å for Si and 1.2 Å for Zn", "hse06_gap_eV": 2.7, "r2scan_rvv10_gap_without_spin_orbit_coupling_eV": 1.81, "spin_orbit_coupling_included": true, "bare_ionisation_energy_eV": 5.8, "bare_electron_affinity_eV": 3.1}, "film": {"formula": "TaTe2", "space_group": "C2/m", "lattice_lengths_A": [14.91, 3.671, 9.456], "face": "(20-1)", "cells_in_the_ending": 1, "outer_planes_before_relaxing": "Te₂, Te at 0.6 Å, Ta₃ at 2.0 Å", "on_the_relaxed_bare_face": "each element's outermost atom lies at a depth of 0.0 Å for Te and 1.9 Å for Ta", "note": "The lattice lengths are the unstrained crystal's, and the bare levels the strained film's.", "bare_work_function_eV": 4.91}, "fit": "4 cells of TaTe₂(20-1) on 3 of Cu₂ZnSiS₄(010), with [1-12] along [101], in 133.2 Å² and 216 atoms; the film is strained by −1.7% and −4.6% in the plane and +2.9% along its normal", "values": {"electron_barrier_eV": 1.99, "hole_barrier_eV": 0.71, "work_of_separation_J_per_m2": 0.33, "shortest_distance_across_A": 2.65, "interface_dipole_eV": -0.19}, "standard_errors": {"electron_barrier_eV": 0.2, "hole_barrier_eV": 0.2, "interface_dipole_eV": 0.2}, "definitions": {"electron_barrier_eV": "The substrate's conduction edge less the Fermi level.", "hole_barrier_eV": "The Fermi level less the substrate's valence edge.", "work_of_separation_J_per_m2": "The energy to part the interface into two relaxed slabs, with the film still strained.", "shortest_distance_across_A": "The shortest distance between an atom of the substrate and one of the film.", "interface_dipole_eV": "How far joining raises the film's levels against the substrate's, from where a common vacuum level puts them.", "standard_errors": "Rough allowances for tied endings, a field in a slab, charge in r²SCAN's bands or a semimetal's gap on the k-mesh. They aren't statistical, and leave out the method's own error."}, "search": ["the learned potential PET-MAD, with D3's dispersion, relaxed 32 placings, and has a work of separation of 0.49 J/m² for this one", "Cu₂ZnSiS₄ ends, before relaxing and in one cell of its face, in Cu₂S₂, ZnSiS₂ at 1.1 Å", "TaTe₂ ends, before relaxing and in one cell of its face, in Te₂, Te at 0.6 Å, Ta₃ at 2.0 Å"], "other_endings": [], "bonding": "shortest distance across 2.65 Å (Te–Cu, the film's atom first); contacts within 1.17 times their covalent radii and 0.7 Å of both atoms' shortest: Te–Cu 4.5 per nm² at 2.65–2.89 Å", "structure": {"cell_A": [[6.099, 7.283, 0.0], [-12.197, 7.283, 0.0], [0.0, 0.0, 44.8]], "symbols": "S S Cu Cu S Si Zn S S Zn Si S Cu Cu S S S S Cu Cu S Si Zn S S Zn Si S Cu Cu S S S S Cu Cu S Si Zn S S Zn Si S Cu Cu S S S S Cu Cu S Si Zn S S Zn Si S Cu Cu S S S S Cu Cu S Si Zn S S Zn Si S Cu Cu S S S S Cu Cu S Si Zn S S Zn Si S Cu Cu S S S S Cu Cu S Si Zn S S Zn Si S Cu Cu S S S S Cu Cu S Si Zn S S Zn Si S Cu Cu S S S S Cu Cu S Si Zn S S Zn Si S Cu Cu S S Te Te Te Ta Ta Ta Te Te Te Te Te Te Ta Ta Ta Te Te Te Te Te Te Ta Ta Ta Te Te Te Te Te Te Ta Ta Ta Te Te Te Te Te Te Ta Ta Ta Te Te Te Te Te Te Ta Ta Ta Te Te Te Te Te Te Ta Ta Ta Te Te Te Te Te Te Ta Ta Ta Te Te Te", "substrate_atoms": 144, "positions_from_the_learned_potential_A": [[-5.39, 9.01, 7.06], [-5.38, 12.85, 7.06], [-3.31, 9.1, 7.75], [-3.31, 12.74, 7.75], [-2.08, 7.28, 8.08], [-6.02, 7.29, 8.15], [-5.96, 10.93, 8.28], [-2.25, 10.92, 8.42], [-5.34, 7.29, 10.2], [-3.0, 7.28, 10.24], [-3.0, 10.93, 10.42], [-5.14, 10.93, 10.47], [-0.01, 9.07, 11.38], [-6.1, 5.5, 11.38], [-2.27, 9.18, 11.44], [-8.37, 5.39, 11.44], [-5.33, 9.01, 13.54], [-5.33, 12.84, 13.54], [-3.07, 9.12, 13.58], [-3.07, 12.73, 13.58], [-2.1, 7.28, 14.52], [-6.05, 7.28, 14.59], [-6.06, 10.92, 14.71], [-2.3, 10.92, 14.75], [-5.35, 7.28, 16.6], [-3.01, 7.28, 16.65], [-3.0, 10.92, 16.77], [-5.14, 10.92, 16.83], [-0.02, 9.08, 17.77], [-6.12, 5.48, 17.77], [-2.28, 9.2, 17.81], [-8.38, 5.37, 17.81], [-5.35, 9.01, 19.94], [-5.34, 12.83, 19.94], [-3.09, 9.1, 19.95], [-3.08, 12.73, 19.96], [-2.11, 7.28, 20.88], [-6.08, 7.29, 21.0], [-6.08, 10.92, 21.11], [-2.31, 10.9, 21.06], [-5.35, 7.31, 23.03], [-3.0, 7.29, 23.01], [-2.99, 10.91, 23.09], [-5.15, 10.89, 23.24], [-0.11, 9.1, 24.0], [-6.2, 5.44, 23.98], [-2.34, 9.19, 24.15], [-8.43, 5.38, 24.06], [0.71, 1.73, 7.06], [0.71, 5.56, 7.06], [-9.41, 9.1, 7.75], [2.79, 5.46, 7.75], [-8.18, 7.28, 8.08], [-12.12, 7.29, 8.15], [0.13, 3.65, 8.28], [-8.34, 10.92, 8.42], [-11.44, 7.29, 10.2], [-9.1, 7.28, 10.24], [-9.1, 10.93, 10.42], [0.96, 3.64, 10.47], [-6.1, 9.07, 11.38], [-6.1, 12.78, 11.38], [-8.37, 9.18, 11.44], [3.83, 5.39, 11.44], [0.77, 1.73, 13.54], [0.77, 5.55, 13.54], [-9.17, 9.12, 13.58], [3.03, 5.44, 13.58], [-8.19, 7.28, 14.52], [-12.15, 7.28, 14.59], [0.04, 3.64, 14.71], [-8.4, 10.92, 14.75], [-11.44, 7.28, 16.6], [-9.11, 7.28, 16.65], [-9.1, 10.92, 16.77], [0.95, 3.64, 16.83], [-6.12, 9.08, 17.77], [-6.12, 12.76, 17.77], [-8.38, 9.2, 17.81], [3.82, 5.37, 17.81], [0.75, 1.73, 19.94], [0.76, 5.55, 19.94], [-9.18, 9.13, 19.96], [3.01, 5.43, 19.96], [-8.21, 7.29, 20.86], [-12.17, 7.28, 20.98], [0.03, 3.64, 21.12], [-8.41, 10.92, 21.11], [-11.44, 7.27, 23.0], [-9.1, 7.32, 22.98], [-9.09, 10.93, 23.14], [0.95, 3.66, 23.26], [-6.2, 9.11, 24.17], [-6.21, 12.72, 24.0], [-8.44, 9.2, 24.19], [3.75, 5.38, 24.17], [0.71, 9.01, 7.06], [-5.38, 5.56, 7.06], [2.79, 9.1, 7.75], [-3.31, 5.46, 7.75], [4.01, 7.28, 8.08], [0.08, 7.29, 8.15], [-5.96, 3.65, 8.28], [-2.25, 3.64, 8.42], [0.76, 7.29, 10.2], [3.09, 7.28, 10.24], [-3.0, 3.64, 10.42], [-5.14, 3.64, 10.47], [-0.01, 1.79, 11.38], [-0.01, 5.5, 11.38], [-2.27, 1.9, 11.44], [-2.27, 5.39, 11.44], [0.77, 9.01, 13.54], [-5.33, 5.55, 13.54], [-3.07, 1.84, 13.58], [-3.07, 5.44, 13.58], [4.0, 7.28, 14.52], [0.05, 7.28, 14.59], [-6.06, 3.64, 14.71], [-2.3, 3.64, 14.75], [0.75, 7.28, 16.6], [3.09, 7.28, 16.65], [-3.0, 3.64, 16.77], [-5.14, 3.64, 16.83], [-0.02, 1.8, 17.77], [-0.02, 5.48, 17.77], [-2.28, 1.91, 17.81], [-2.28, 5.37, 17.81], [0.76, 9.0, 19.94], [-5.35, 5.57, 19.94], [3.02, 9.12, 19.96], [-3.09, 5.46, 19.95], [3.99, 7.27, 20.85], [0.02, 7.27, 21.0], [-6.08, 3.64, 21.08], [-2.29, 3.66, 21.05], [0.74, 7.25, 23.03], [3.09, 7.26, 22.97], [-2.98, 3.66, 23.08], [-5.13, 3.64, 23.19], [-0.1, 1.82, 24.0], [-0.1, 5.44, 24.18], [-2.32, 1.9, 24.06], [-2.33, 5.38, 24.15], [-7.8, 5.41, 37.74], [-7.86, 8.95, 37.7], [-4.77, 10.85, 37.24], [-9.65, 5.77, 35.77], [-6.82, 7.21, 35.71], [-7.05, 10.45, 35.64], [-5.83, 12.65, 34.21], [-8.82, 7.3, 33.73], [-5.85, 8.99, 33.67], [-4.83, 10.92, 30.73], [-7.96, 5.29, 30.61], [-7.87, 9.1, 30.28], [-6.67, 11.25, 28.73], [5.49, 7.12, 28.74], [-7.06, 6.93, 28.72], [-5.89, 9.07, 27.04], [-5.84, 12.76, 26.67], [-9.0, 7.21, 26.83], [-4.75, 3.59, 37.74], [-4.81, 7.13, 37.7], [-1.72, 9.03, 37.24], [-6.6, 3.95, 35.77], [-3.77, 5.39, 35.71], [-4.0, 8.63, 35.64], [-2.78, 10.83, 34.21], [-5.77, 5.48, 33.73], [-2.81, 7.17, 33.67], [-1.76, 9.09, 30.72], [-4.88, 3.54, 30.86], [-4.87, 7.24, 30.4], [-3.68, 9.34, 28.79], [-4.03, 12.83, 28.79], [-4.11, 5.09, 28.8], [-2.86, 7.2, 27.21], [-2.78, 11.02, 26.97], [-5.91, 5.39, 26.76], [-1.7, 1.77, 37.74], [-1.76, 5.31, 37.7], [1.33, 7.21, 37.24], [-3.55, 2.13, 35.77], [-0.72, 3.57, 35.71], [-0.95, 6.81, 35.64], [0.27, 9.01, 34.21], [-2.73, 3.66, 33.73], [0.24, 5.35, 33.67], [1.26, 7.28, 30.76], [-1.85, 1.66, 30.61], [-1.77, 5.45, 30.28], [-0.57, 7.6, 28.74], [-0.6, 10.75, 28.74], [-0.94, 3.27, 28.71], [0.22, 5.43, 27.04], [0.25, 9.1, 26.66], [-2.92, 3.58, 26.88], [-10.85, 7.23, 37.74], [1.29, 3.49, 37.7], [4.38, 5.39, 37.24], [-0.5, 0.31, 35.77], [-9.86, 9.03, 35.71], [2.1, 4.99, 35.64], [3.32, 7.19, 34.21], [0.32, 1.83, 33.73], [-8.9, 10.81, 33.67], [4.35, 5.45, 30.73], [-10.98, 7.19, 30.86], [1.26, 3.61, 30.35], [2.43, 5.77, 28.8], [2.06, 9.16, 28.79], [-10.18, 8.69, 28.78], [-8.98, 10.86, 27.26], [3.33, 7.38, 26.93], [0.21, 1.73, 26.75]], "relaxed_positions_A": [[-5.39, 9.01, 7.06], [-5.38, 12.85, 7.06], [-3.31, 9.1, 7.75], [-3.31, 12.74, 7.75], [-2.08, 7.28, 8.08], [-6.02, 7.29, 8.15], [-5.96, 10.93, 8.28], [-2.25, 10.92, 8.42], [-5.34, 7.29, 10.2], [-3.0, 7.28, 10.24], [-3.0, 10.93, 10.42], [-5.14, 10.93, 10.47], [-0.01, 9.07, 11.38], [-6.1, 5.5, 11.38], [-2.27, 9.18, 11.44], [-8.37, 5.39, 11.44], [-5.33, 9.01, 13.54], [-5.33, 12.84, 13.54], [-3.07, 9.12, 13.58], [-3.07, 12.73, 13.58], [-2.1, 7.28, 14.52], [-6.05, 7.28, 14.59], [-6.06, 10.92, 14.71], [-2.3, 10.92, 14.75], [-5.35, 7.28, 16.6], [-3.01, 7.28, 16.65], [-3.0, 10.92, 16.77], [-5.14, 10.92, 16.83], [-0.02, 9.08, 17.77], [-6.12, 5.48, 17.77], [-2.28, 9.2, 17.81], [-8.38, 5.37, 17.81], [-5.35, 9.01, 19.95], [-5.34, 12.83, 19.94], [-3.1, 9.1, 19.95], [-3.09, 12.74, 19.96], [-2.12, 7.28, 20.89], [-6.08, 7.29, 21.02], [-6.09, 10.92, 21.12], [-2.33, 10.91, 21.07], [-5.37, 7.31, 23.06], [-3.02, 7.28, 23.01], [-3.0, 10.91, 23.1], [-5.16, 10.88, 23.24], [-0.1, 9.11, 24.04], [-6.19, 5.44, 24.07], [-2.34, 9.19, 24.16], [-8.43, 5.37, 24.09], [0.71, 1.73, 7.06], [0.71, 5.56, 7.06], [-9.41, 9.1, 7.75], [2.79, 5.46, 7.75], [-8.18, 7.28, 8.08], [-12.12, 7.29, 8.15], [0.13, 3.65, 8.28], [-8.34, 10.92, 8.42], [-11.44, 7.29, 10.2], [-9.1, 7.28, 10.24], [-9.1, 10.93, 10.42], [0.96, 3.64, 10.47], [-6.1, 9.07, 11.38], [-6.1, 12.78, 11.38], [-8.37, 9.18, 11.44], [3.83, 5.39, 11.44], [0.77, 1.73, 13.54], [0.77, 5.55, 13.54], [-9.17, 9.12, 13.58], [3.03, 5.44, 13.58], [-8.19, 7.28, 14.52], [-12.15, 7.28, 14.59], [0.04, 3.64, 14.71], [-8.4, 10.92, 14.75], [-11.44, 7.28, 16.6], [-9.11, 7.28, 16.65], [-9.1, 10.92, 16.77], [0.95, 3.64, 16.83], [-6.12, 9.08, 17.77], [-6.12, 12.76, 17.77], [-8.38, 9.2, 17.81], [3.82, 5.37, 17.81], [0.76, 1.73, 19.94], [0.75, 5.55, 19.94], [-9.19, 9.12, 19.96], [3.01, 5.44, 19.95], [-8.21, 7.29, 20.88], [-12.17, 7.28, 20.98], [0.02, 3.64, 21.13], [-8.42, 10.92, 21.11], [-11.45, 7.28, 23.01], [-9.1, 7.32, 23.0], [-9.09, 10.94, 23.14], [0.95, 3.66, 23.26], [-6.17, 9.12, 24.28], [-6.2, 12.72, 24.04], [-8.42, 9.21, 24.18], [3.76, 5.39, 24.17], [0.71, 9.01, 7.06], [-5.38, 5.56, 7.06], [2.79, 9.1, 7.75], [-3.31, 5.46, 7.75], [4.01, 7.28, 8.08], [0.08, 7.29, 8.15], [-5.96, 3.65, 8.28], [-2.25, 3.64, 8.42], [0.76, 7.29, 10.2], [3.09, 7.28, 10.24], [-3.0, 3.64, 10.42], [-5.14, 3.64, 10.47], [-0.01, 1.79, 11.38], [-0.01, 5.5, 11.38], [-2.27, 1.9, 11.44], [-2.27, 5.39, 11.44], [0.77, 9.01, 13.54], [-5.33, 5.55, 13.54], [-3.07, 1.84, 13.58], [-3.07, 5.44, 13.58], [4.0, 7.28, 14.52], [0.05, 7.28, 14.59], [-6.06, 3.64, 14.71], [-2.3, 3.64, 14.75], [0.75, 7.28, 16.6], [3.09, 7.28, 16.65], [-3.0, 3.64, 16.77], [-5.14, 3.64, 16.83], [-0.02, 1.8, 17.77], [-0.02, 5.48, 17.77], [-2.28, 1.91, 17.81], [-2.28, 5.37, 17.81], [0.75, 9.0, 19.95], [-5.35, 5.56, 19.95], [3.01, 9.12, 19.96], [-3.1, 5.46, 19.95], [3.99, 7.28, 20.86], [0.02, 7.27, 21.0], [-6.09, 3.64, 21.09], [-2.31, 3.65, 21.06], [0.73, 7.25, 23.04], [3.07, 7.26, 22.98], [-2.98, 3.66, 23.09], [-5.14, 3.65, 23.2], [-0.09, 1.82, 24.07], [-0.07, 5.44, 24.26], [-2.32, 1.9, 24.08], [-2.31, 5.38, 24.15], [-7.8, 5.35, 37.85], [-7.86, 8.9, 37.81], [-4.77, 10.8, 37.35], [-9.65, 5.72, 35.88], [-6.82, 7.15, 35.82], [-7.05, 10.4, 35.75], [-5.83, 12.6, 34.32], [-8.82, 7.24, 33.84], [-5.86, 8.94, 33.78], [-4.8, 10.95, 30.76], [-7.92, 5.31, 30.62], [-7.82, 9.14, 30.31], [-6.67, 11.29, 28.78], [5.59, 7.11, 28.79], [-7.07, 6.93, 28.73], [-5.87, 9.07, 27.14], [-5.83, 12.74, 26.67], [-8.99, 7.24, 26.83], [-4.75, 3.53, 37.85], [-4.81, 7.08, 37.81], [-1.72, 8.98, 37.35], [-6.6, 3.9, 35.88], [-3.77, 5.33, 35.82], [-4.0, 8.58, 35.75], [-2.78, 10.78, 34.32], [-5.78, 5.42, 33.84], [-2.81, 7.12, 33.78], [-1.72, 9.11, 30.81], [-4.81, 3.61, 30.92], [-4.87, 7.26, 30.41], [-3.63, 9.32, 28.86], [-4.06, 12.9, 28.83], [-4.03, 5.13, 28.84], [-2.84, 7.21, 27.21], [-2.78, 11.02, 27.06], [-5.87, 5.39, 26.8], [-1.7, 1.71, 37.85], [-1.76, 5.26, 37.81], [1.33, 7.16, 37.35], [-3.55, 2.07, 35.88], [-0.72, 3.51, 35.82], [-0.95, 6.76, 35.75], [0.27, 8.96, 34.32], [-2.73, 3.6, 33.84], [0.24, 5.3, 33.78], [1.29, 7.33, 30.82], [-1.82, 1.69, 30.62], [-1.72, 5.47, 30.32], [-0.57, 7.63, 28.8], [-0.51, 10.71, 28.78], [-0.94, 3.27, 28.71], [0.24, 5.43, 27.14], [0.26, 9.06, 26.67], [-2.9, 3.58, 26.88], [-10.85, 7.17, 37.85], [1.29, 3.44, 37.81], [4.38, 5.34, 37.35], [-0.5, 0.25, 35.88], [-9.87, 8.97, 35.82], [2.1, 4.94, 35.75], [3.32, 7.14, 34.32], [0.32, 1.78, 33.84], [-8.91, 10.76, 33.78], [4.38, 5.48, 30.8], [-10.91, 7.26, 30.93], [1.27, 3.64, 30.36], [2.44, 5.79, 28.89], [2.02, 9.21, 28.84], [-10.13, 8.74, 28.82], [-8.96, 10.89, 27.28], [3.33, 7.38, 27.01], [0.24, 1.73, 26.77]], "largest_force_eV_per_A": 0.049}, "notes_on_the_results": {"warnings": ["The Fermi level has reached r²SCAN's own valence band, whose carriers hold it back, so the barriers are less sure. The edges are read just behind the relaxed atoms."]}, "run_times": ["structure search with the learned potential PET-MAD and D3 (216 atoms): 368 s on 16 vCPUs (AMD EPYC).", "r²SCAN+rVV10 potentials and edges of a bulk crystal in our DFT code (16 atoms): 27 s on 16 vCPUs (AMD EPYC).", "HSE06 band edges of a bulk crystal in our DFT code (16 atoms): 15 s on 16 vCPUs (AMD EPYC).", "r²SCAN+rVV10 relaxation of a slab in our DFT code, 3 runs (72 to 216 atoms): 80 to 2,965 s each on 16 vCPUs (AMD EPYC, Intel Xeon).", "r²SCAN+rVV10 single point of a slab in our DFT code, 3 runs (72 to 216 atoms): 74 to 811 s each on 16 vCPUs (AMD EPYC, Intel Xeon)."]}